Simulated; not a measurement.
{"formula": "CsCePo2", "space_group": "R-3m", "property": "magnetic ground state among collinear orders", "method": {"name": "r²SCAN+rVV10", "program": "dft", "known_error": "On compounds of Ce, Yb and the actinides in our tests, it told rightly whether a magnet has a net moment or is an antiferromagnet in 29 of 41, and gave moments to 30 of 43 that have no magnetic order."}, "notes": ["The moments are spins alone, and a site's is that within a sphere whose radius is about 0.4 of its atom's shortest bond.", "Nearly all the compounds of Po from which the hull is built are copies of like elements' compounds, so a missing competing phase is likelier than usual.", "r²SCAN leaves the 4f electron of trivalent Ce at the Fermi level, which can make an insulator a metal. A partly filled 4f shell has several states in r²SCAN, and a calculation can end in one that is up to 0.1 eV per atom above the lowest.", "The ground state leaves out spin–orbit coupling, which may narrow or close its gap.", "The moment on Ce is the spin alone, without the orbital moment, which opposes the spin and is usually larger."], "caution": "Some of these results are doubtful; see the notes after them.", "values": {"magnetic_order": "antiferromagnetic", "kind_of_order_is_decided_in_this_method": false, "net_moment_μB_per_formula_unit": 0.0, "site_moments_μB": {"Ce": [1.06, -1.06]}, "list_of_orders": [{"order": "the ground state's order (spins opposed in 2/3 of the Ce–Ce pairs at 4.76 Å and 1/3 at 9.46 Å)", "energy_meV_per_magnetic_atom": -286}, {"order": "spins opposed in 2/3 of the Ce–Ce pairs at 4.76 Å and 2/3 at 9.46 Å", "energy_meV_per_magnetic_atom": -286}, {"order": "spins opposed in none of the Ce–Ce pairs at 4.76 Å and all at 9.46 Å", "energy_meV_per_magnetic_atom": 0.0}, {"order": "parallel spins", "energy_meV_per_magnetic_atom": 0}]}, "structure": {"cell": {"a": 4.779, "c": 27.061}, "sites": [["Cs", "3a", 0, 0, 0], ["Ce", "3b", 0, 0, 0.5], ["Po", "6c", 0, 0, 0.2332]], "relaxed_in": "r²SCAN+rVV10", "starting_structure": "a guess, made by putting other elements into another crystal's structure, with its cell estimated from like compounds, by learned potentials and a fit to DFT's volumes"}, "ground_state": {"method": "r²SCAN+rVV10", "program": "dft", "energy_above_hull_meV_per_atom": 0}, "notes_on_the_results": {"notes": ["By their coarse meshes of k-points, the list's energies can be several meV off.", "Three compounds that might be among its lowest competing phases, Cs₃Ce₁₁Po₁₈ (structure by analogy, space group C2/m, with 32 atoms in its primitive cell), CsCe₃Po₅ (structure by analogy, space group Pnma, with 36 atoms in its primitive cell) and Ce₁₀Po₁₉ (structure by analogy, space group P4_2/n, with 58 atoms in its primitive cell), went uncalculated, so the energy above the hull may be too low.", "The magnetic order is undecided, since the states that were compared may fill their orbitals differently. The values are for the one that ends lowest. Spins are opposed in 2/3 of the Ce–Ce pairs at 4.78 Å. The spins form alternating (101) layers, 4.1 Å apart.", "This is the lowest state found from five collinear starts. The list's distances and energies, per Ce, are from rougher runs with fewer k-points, on the structure relaxed from parallel spins. With the two compared states relaxed and with the full k-points, this state lies 287 meV per Ce below parallel spins. The list leaves out the state without moments, which lies at +407. In the list, the states at 0.0 and 0 are metals.", "In our runs on such 4f spins, the parallel order and the best opposed one mostly lie within a few meV, so a difference this large probably comes from another filling of the 4f orbitals. So the order is in doubt.", "Its bands and formation energy have no values with spin–orbit coupling, since the further runs for that didn't find the crystal's gap again, even without the coupling.", "The sizes of their spin moments in μB with the coupling, and in brackets without it, are: Ce 1.07 (1.04).", "Beside the open 4f shell of trivalent Ce, the gap in r²SCAN+rVV10 usually opens at the 4f levels, and one of this size was typically a third of HSE06's in our tests."]}}